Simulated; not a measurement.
{"series": "Adsorption of MoF6 on the bare nonpolar faces of hexagonal semiconductors", "what_changes": "the compound", "about": "These values are gathered from the members' own records, and the series may have further members that aren't given here. A pair of members is compared in the methods that have both. The methods disagree on it if two put it in opposite orders, each by more than any stated margin, and it's otherwise too close to tell if one is within that margin. Signs are counted likewise. A percentage is null where the mean size is within the margin. Agreement between methods doesn't show that they're right.", "quantities": [{"quantity": "adsorption energy, in eV", "methods_and_checks": ["Plane-wave PAW DFT, with one adsorbate in a periodic slab's cell. A learned potential proposed the poses, r²SCAN+rVV10 relaxed the best, and the other functionals took its lowest structure, which they relaxed again on metals and left as it was elsewhere, so another form may be lower in them. Each value is for the lowest structure found in which the adsorbate stays whole, counted from the clean slab and the free adsorbate, and is negative for binding. A member that reacted in every start, or in effect in its lowest structure, is missing. Reactions weren't searched for and no barrier was calculated, so a member with no remark on a lower product may be only metastable too. Members can also differ in their cell, as each one's coverage shows, and unlike surfaces in their slab's thickness and in how fully they're ended."], "members": [{"member": "bare AlN(10-10)", "note": "1.1 per nm²; F bonded to the surface's Al at 1.76 Å; the search also met a lower product of a reaction, at -7.34 eV in r²SCAN+rVV10; its class is unchecked against measurements", "r²SCAN+rVV10": -2.97, "rev-vdW-DF2": -2.24, "RPBE-D3": -2.35, "HSE06-D3": -3.29, "ωB97M-V": -3.34}, {"member": "bare GaN(10-10)", "note": "1.0 per nm²; Mo bonded to the surface's N at 1.88 Å; its class is unchecked against measurements", "r²SCAN+rVV10": -2.93, "rev-vdW-DF2": -2.3, "RPBE-D3": -2.11, "HSE06-D3": -2.81, "ωB97M-V": -2.92}, {"member": "bare wurtzite ZnO(10-10)", "note": "0.7 per nm²; Mo bonded to the surface's O at 1.80 Å, with 1 Zn–O bond of the slab opened; the search also met a lower product of a reaction, at -2.94 eV in r²SCAN+rVV10; its class is unchecked against measurements", "r²SCAN+rVV10": -2.34, "rev-vdW-DF2": -1.72, "RPBE-D3": -1.79, "HSE06-D3": -2.17, "ωB97M-V": -2.38}], "agreement": {"margin": 0.05, "all methods": {"on_each_member's_sign": {"agree": 3, "disagree": 0}, "on_each_pair's_order": {"agree": 2, "disagree": 1}}, "rev-vdW-DF2 against r²SCAN+rVV10": {"on_each_member's_sign": {"agree": 3, "disagree": 0}, "on_each_pair's_order": {"agree": 2, "disagree": 0, "too_close_to_tell": 1}, "mean_difference": 0.66, "mean_absolute_difference_as_percent_of_the_mean_size": 24.0, "mean_absolute_difference_in_changes_between_members_as_percent_of_their_mean_size": 17.5}, "RPBE-D3 against r²SCAN+rVV10": {"on_each_member's_sign": {"agree": 3, "disagree": 0}, "on_each_pair's_order": {"agree": 2, "disagree": 0, "too_close_to_tell": 1}, "mean_difference": 0.663, "mean_absolute_difference_as_percent_of_the_mean_size": 24.2, "mean_absolute_difference_in_changes_between_members_as_percent_of_their_mean_size": 42.9}, "HSE06-D3 against r²SCAN+rVV10": {"on_each_member's_sign": {"agree": 3, "disagree": 0}, "on_each_pair's_order": {"agree": 2, "disagree": 0, "too_close_to_tell": 1}, "mean_difference": -0.01, "mean_absolute_difference_as_percent_of_the_mean_size": 7.4, "mean_absolute_difference_in_changes_between_members_as_percent_of_their_mean_size": 77.8}, "ωB97M-V against r²SCAN+rVV10": {"on_each_member's_sign": {"agree": 3, "disagree": 0}, "on_each_pair's_order": {"agree": 2, "disagree": 0, "too_close_to_tell": 1}, "mean_difference": -0.133, "mean_absolute_difference_as_percent_of_the_mean_size": 5.1, "mean_absolute_difference_in_changes_between_members_as_percent_of_their_mean_size": 60.3}}}]}